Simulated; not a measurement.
{"series": "Adsorption of SiHCl3 on monoclinic ZrO₂(-111)", "what_changes": "how the surface is ended", "about": "These values are gathered from the members' own records, and the series may have further members that aren't given here. A pair of members is compared in the methods that have both. The methods disagree on it if two put it in opposite orders, each by more than any stated margin, and it's otherwise too close to tell if one is within that margin. Signs are counted likewise. A percentage is null where the mean size is within the margin. Agreement between methods doesn't show that they're right.", "quantities": [{"quantity": "adsorption energy, in eV", "methods_and_checks": ["Plane-wave PAW DFT, with one adsorbate in a periodic slab's cell. A learned potential proposed the poses, r²SCAN+rVV10 relaxed the best, and the other functionals took its lowest structure, which they relaxed again on metals and left as it was elsewhere, so another form may be lower in them. Each value is for the lowest structure found in which the adsorbate stays whole, counted from the clean slab and the free adsorbate, and is negative for binding. A member that reacted in every start, or in effect in its lowest structure, is missing. Reactions weren't searched for and no barrier was calculated, so a member with no remark on a lower product may be only metastable too. Members can also differ in their cell, as each one's coverage shows, and unlike surfaces in their slab's thickness and in how fully they're ended."], "members": [{"member": "bare monoclinic ZrO₂(-111)", "note": "0.8 per nm²; Si bonded to the surface's O at 1.70 Å; the search also met a lower product of a reaction, at -2.90 eV in r²SCAN+rVV10; its class is unchecked against measurements", "r²SCAN+rVV10": -1.54, "rev-vdW-DF2": -1.22, "RPBE-D3": -0.98, "HSE06-D3": -1.86, "ωB97M-V": -1.59}, {"member": "fluorinated monoclinic ZrO₂(-111), with 18.0 F per nm²", "note": "0.8 per nm²; Cl partly bonded to the surface's Zr at 3.46 Å; counted from a metastable form of the clean slab; its class is unchecked against measurements", "r²SCAN+rVV10": -0.46, "rev-vdW-DF2": -0.36, "RPBE-D3": -0.32, "HSE06-D3": -0.58, "ωB97M-V": -0.51}, {"member": "hydroxylated monoclinic ZrO₂(-111), with 4.5 bridging OH per nm²", "note": "0.8 per nm²; Cl bonded to the surface's Zr at 2.65 Å, with 1 Zr–O bond of the slab opened; the search also met a lower product of a reaction, at -2.29 eV in r²SCAN+rVV10; its class is unchecked against measurements", "r²SCAN+rVV10": -2.16, "rev-vdW-DF2": -1.79, "RPBE-D3": -1.57, "HSE06-D3": -2.55, "ωB97M-V": -2.28}], "agreement": {"margin": 0.05, "all methods": {"on_each_member's_sign": {"agree": 3, "disagree": 0}, "on_each_pair's_order": {"agree": 3, "disagree": 0}}, "rev-vdW-DF2 against r²SCAN+rVV10": {"on_each_member's_sign": {"agree": 3, "disagree": 0}, "on_each_pair's_order": {"agree": 3, "disagree": 0}, "mean_difference": 0.263, "mean_absolute_difference_as_percent_of_the_mean_size": 19.0, "mean_absolute_difference_in_changes_between_members_as_percent_of_their_mean_size": 15.9}, "RPBE-D3 against r²SCAN+rVV10": {"on_each_member's_sign": {"agree": 3, "disagree": 0}, "on_each_pair's_order": {"agree": 3, "disagree": 0}, "mean_difference": 0.43, "mean_absolute_difference_as_percent_of_the_mean_size": 31.0, "mean_absolute_difference_in_changes_between_members_as_percent_of_their_mean_size": 26.5}, "HSE06-D3 against r²SCAN+rVV10": {"on_each_member's_sign": {"agree": 3, "disagree": 0}, "on_each_pair's_order": {"agree": 3, "disagree": 0}, "mean_difference": -0.277, "mean_absolute_difference_as_percent_of_the_mean_size": 20.0, "mean_absolute_difference_in_changes_between_members_as_percent_of_their_mean_size": 15.9}, "ωB97M-V against r²SCAN+rVV10": {"on_each_member's_sign": {"agree": 3, "disagree": 0}, "on_each_pair's_order": {"agree": 3, "disagree": 0}, "mean_difference": -0.0733, "mean_absolute_difference_as_percent_of_the_mean_size": 5.3, "mean_absolute_difference_in_changes_between_members_as_percent_of_their_mean_size": 4.1}}}]}